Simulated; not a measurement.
{"formula": "Cs2AgHoCl6", "space_group": "Fm-3m", "property": "effective masses", "method": {"name": "r²SCAN+rVV10 without spin–orbit coupling or phonons, as the bare bands' conductivity masses, averaged over each edge's carriers at 300 K", "program": "Our DFT code and BoltzTraP2 26.3.1", "known_error": "We have no test with 4f electrons in the core, and in our tests against HSE06 with spin–orbit coupling, r²SCAN's mean masses were 8% off for the electrons of 12 semiconductors and 13% off for the holes of nine, which were mostly too light."}, "notes": ["The distance to the next band is the least at one k-point, among the states within 0.1 eV of the edge.", "Real 4f levels, which are left out, can lie within the gap, and then take the place of a band edge.", "Spin–orbit coupling splits a degenerate valence top, and in our tests on nine cubic crystals made the holes' density-of-states mass 1.8 times lighter.", "The remaining notes are on the crystal's structure and ground state.", "Ho is calculated as trivalent, with its 4f electrons held in the core, so their moment and levels are left out. Its PAW file is pslibrary's, regenerated with an added f projector that was set by agreement with VASP.", "r²SCAN+rVV10 puts Cu's and Ag's filled d levels too high, so such a compound's gap is typically 1 to 2 eV too narrow, and can close."], "values": {"electron_mass_mₑ": 0.39, "electron_density_of_states_mass_mₑ": 0.38, "effective_density_of_conduction_states_at_300_K_per_cm3": 5.9e+18, "conduction_bottom_at": "Γ", "distance_to_the_next_conduction_band_eV": 0.24, "hole_mass_mₑ": 1.1, "hole_density_of_states_mass_mₑ": 8.9, "effective_density_of_valence_states_at_300_K_per_cm3": 6.6e+20, "valence_top_at": "L", "distance_to_the_next_valence_band_eV": 0.0}, "structure": {"cell": {"a": 10.596}, "sites": [["Cs", "8c", 0.25, 0.25, 0.25], ["Ag", "4a", 0, 0, 0], ["Ho", "4b", 0.5, 0.5, 0.5], ["Cl", "24e", 0.2545, 0, 0]], "relaxed_in": "r²SCAN+rVV10", "starting_structure": "a guess, made by putting other elements into another crystal's structure, and relaxing or resizing it with learned potentials"}, "ground_state": {"method": "r²SCAN+rVV10", "program": "our DFT code", "energy_above_hull_meV_per_atom": 0, "magnetic_order_without_4f_moments": "none"}, "repeats": [{"of": "a calculation of effective masses", "report": ["Carrier masses, on the structure that our DFT code relaxed, by BoltzTraP2 on VASP's bands in r²SCAN+rVV10 without spin–orbit coupling, whose gap is 4.36 eV. They are averaged over the carriers in all of a band edge's valleys at 300 K, with one relaxation time.", "Electrons, whose edge lies at Γ: 0.39 mₑ in all directions. Their density-of-states mass, with all bands and valleys, is 0.38 mₑ. At the edge's own wavevector, the next band lies 0.36 eV higher. Among the states within 0.1 eV of the edge, that vertical distance falls to about 0.27 eV.", "Holes, whose edge lies at L: 1.13 mₑ in all directions. Their density-of-states mass, with all bands and valleys, is 8.87 mₑ. Two bands meet at the edge, to within 5 meV.", "Each run chooses its own uniform k-mesh, which here has 216 points, so part of any difference from another run may be the mesh's.", "The f projector that our DFT code uses for Ho was set by agreement with VASP, so the two codes aren't wholly independent here."], "run_times": {"this_calculation": ["BoltzTraP2, band interpolation and Boltzmann transport (10 atoms, 6 bands, 414 irreducible k-points): 13 s on 4 vCPUs (AMD EPYC)."]}}], "notes_on_the_results": {"notes": ["Two bands meet at the valence top, to within 5 meV."]}, "run_times": {"this_property": ["Our DFT code, r²SCAN+rVV10 single point with band energies (10 atoms, 3×3×3 k-mesh, bands at 16 k-points): 12 s on 4 vCPUs (Intel Xeon).", "Our DFT code, r²SCAN+rVV10 single point with band energies, 5 runs (10 atoms, 3×3×3 k-mesh): from 7 s (bands at 96 k-points) to 18 s (bands at 98 k-points) on 16 vCPUs (Intel Xeon), summing to 61 s.", "BoltzTraP2, band interpolation and Boltzmann transport (10 atoms, 6 bands, 414 irreducible k-points): 10 s on 4 vCPUs (AMD EPYC).", "Together these used 18 vCPU-minutes."]}}